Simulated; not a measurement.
{"reaction": "[Hf(CF3)4]2 → 2 Hf(CF3)4", "what": "Splitting the dimer of tetrakis(trifluoromethyl)hafnium, in the gas", "ligands": {"CF3": "trifluoromethyl"}, "about": "Each species is calculated as one uncharged molecule in vacuum, in its lowest form found, whatever its form in a real solid, liquid or vapour. Molecules are chosen to fill series, and some have never been made.", "series": ["Splitting the dimer of M(CF3)4, in the gas", "Splitting the dimer of HfZ4, in the gas"], "method": {"program": "The DFT code, in Gaussian basis sets, with all electrons and scalar relativity (X2C).", "structures": "Shapes, conformers and spins were searched with the learned potential OrbMol-v2. The lowest few of each spin were then relaxed in PBE0-D3(BJ), which also gave the harmonic vibrations. That used x2c-TZVPPall on C and H, and the energies' basis on other atoms."}, "no_result": "No intact minimum of [Hf(CF3)4]2 was found: in PBE0-D3(BJ) it rearranged as it relaxed, with 3 C–F bonds broken.", "run_times": ["search over shapes, conformers and spins, with the learned potential OrbMol-v2, 2 runs (17 to 34 atoms): 105 to 600 s each on 4 vCPUs (AMD EPYC).", "PBE0-D3(BJ) relaxations and vibrations, in the DFT code (34 atoms): 693 s on 32 vCPUs (AMD EPYC).", "PBE0-D3(BJ) relaxations and vibrations, in the DFT code (17 atoms): 1,305 s on 16 vCPUs (AMD EPYC).", "single points in four functionals, with PBE0's charges and bond orders, in the DFT code (17 atoms): 146 s on 16 vCPUs (AMD EPYC)."]}